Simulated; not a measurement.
{"property": "local vibrational modes of a defect", "host": "α-quartz SiO₂", "formula": "SiO2", "defect": "C on a site of Si paired with a vacancy of O", "symbol": "C_Si–v_O", "charge": "-2", "space_group_of_the_host": "P3_221", "series": ["Local modes of C on a site of Si paired with another defect, in α-quartz SiO₂", "Local modes of C_Si–v_O in α-quartz SiO₂, by charge", "Local modes of C_Si–v_O(-2) across hosts"], "method": "Every value is calculated by DFT, and not measured, in the plane-wave PAW program VASP 6.6.1, and is in the meta-GGA r²SCAN unless it's under another method's name. The cell has 72 sites, on the lattice of r²SCAN in our DFT code, with one mean-value k-point, a cutoff of 500 eV and the PAW files C_GW_new, O_GW_new and Si. Its charge has a uniform background, and its forces no correction for that. Each run began with a rough one in PBEsol, from neutral atoms, whose mismatch in charge can set off a BRMIX warning there. The form and spin that it starts from were the lowest at this charge in HSE06, in a search of many sites, shapes and spins in our DFT code, on an earlier build, in which this charge is stable for some Fermi levels. That leaves out states whose carrier spreads into the host's bands. Such a search misses a lower form in about 4% of cases. r²SCAN relaxed that start, and moved the light atom (C#1) by ±0.02 Å along three axes. The other force constants began as the perfect supercell's in r²SCAN, with guessed springs for new bonds. Those that a local mode needs were then calculated, by further moves along it, until at least 95% of it lay along calculated moves. That analysis is by our own code. To compare methods, the screened hybrid HSE06 and the GGAs PBEsol and RPBE were each set to relax the defect in that cell, and to move it there along the highest of those modes, up to three (only the highest of a degenerate set), allowing for a small change in their shape. All keep that one lattice. Each method's own would change its values. There is no dispersion term, spin–orbit coupling, temperature or zero-point expansion of the lattice.", "lab_check": "For modes of heavier atoms, r²SCAN passed a check against 45 measured lines in semiconductors, with none in an oxide. It found no mode for one. Its harmonic values of the rest were 2.0% off on average and 9% at worst, and its changes between defects in one host were 8% off, with the right sign in 269 of the 270 that were over 3%. HSE06 was about 2% off, and PBEsol and RPBE 3 to 4% too low. Over both H and heavier atoms, 45 isotope shifts were 4.6% off. Most of the measured lines were read in abstracts, reviews and tables, and no mode in a gap of the host's bands was among them.", "known_error": "In 95 defects in oxides, nitrides and other crystals with wide gaps, a cell of about twice this size changed local modes by 0.5% on average and 2.6% at most, but for one that relaxed otherwise. A 2×2×2 k-mesh changed those of about 120 defects by 0.2% on average and 3% at most. Harder PAW files at 950 eV changed 115 defects' modes by 0.5% on average and 7% at most. Moving every atom changed three defects' by at most 0.2%. A mode near a band's edge can count as local in one cell and not in another, and one can be missed if it's weakly localised, above all in a gap, or if it lies mostly on a displaced neighbour. Under 1,000 cm⁻¹ HSE06's values, which come from its forces, are now and then rough. ", "definitions": "A local mode here lies outside the perfect crystal's phonon bands (over 1% above their top, or in a gap and 2.5% clear of them), and has at least 30% of its kinetic energy on the light atoms and their neighbours. The defect's other atoms may have modes of their own, which are given apart, and only where they were calculated and lie over 2% above the bands. The point group is that of the atoms within about 3 Å of the defect, to 0.05 Å. Modes that it makes degenerate are given as one, at their mean, since the cell's shape and its k-points can split them, and can lower the point group too. Wavenumbers are harmonic unless they're called anharmonic, and are for each element's commonest isotope. Whether a mode shows in infrared absorption or Raman scattering isn't calculated. A light atom's force constants and own wavenumbers are with every other atom held, along its three principal axes, and aren't lines of a spectrum. Its quartiles are those of the wavenumbers among which its kinetic energy along that axis is shared once all atoms move. Inside the host's bands these are rough, since they rest mostly on the perfect crystal's force constants, and are no sharp lines. A small v is a vacancy.", "notes": ["In the search this charge was not stable in r²SCAN, so it may not occur in equilibrium.", "In the search r²SCAN preferred a somewhat different structure, so in r²SCAN this one may be metastable."], "structure_in_r²SCAN": {"shape": "One C lies between the sites, with 2 O at 1.43 to 1.44 Å and 1 Si at 1.84 Å. A 2-fold site of O is empty, 1.56 Å from the C. A 4-fold site of Si is empty, 1.33 Å from the C. The two empty sites are 1.61 Å apart.", "point_group": "C1", "atoms_Å": {"C#1": "0.000 0.000 0.000", "O#2": "0.803 -1.046 -0.552", "O#3": "0.065 -0.100 1.438", "Si#4": "-0.151 1.571 -0.944", "O#5": "-1.075 2.697 -0.145", "Si#6": "-1.286 -0.133 2.322"}, "largest_force_left_eV/Å": 0.01}, "electrons_in_r²SCAN": {"net_spin_μB": 0, "least_gap_within_one_spin_at_the_k_point_eV": 2.13, "energies_of_other_net_spins_above_it_unrelaxed_eV": {"2 μB": 2.32}}, "top_of_the_host's_phonon_bands_in_r²SCAN": "1226 cm⁻¹, from the force constants of a perfect cell of 144 sites. Those lack the long-range field of the longest longitudinal optical waves, which may lie higher, or in a gap. Without that field a gap among the optical bands can also close, and a mode in it then isn't listed.", "local_modes": [{"r²SCAN_wavenumber_cm⁻¹": 965, "degeneracy": 1, "lies": "in the gap between the host's phonon bands, from 861 to 1062 cm⁻¹", "motion": "It's mostly a motion of other atoms, with under a tenth of its kinetic energy on C#1.", "shares_of_its_kinetic_energy": {"O#3": 0.54, "Si#6": 0.29, "C#1": 0.08}, "moves_for_a_longest_of_1": {"C#1": "0.24 -0.36 0.12", "O#2": "-0.09 0.09 -0.08", "O#3": "-0.78 0.06 0.62", "Si#4": "-0.01 0.07 -0.08", "Si#6": "0.46 -0.03 -0.31"}, "changes_of_bonds_with_those_moves": {"C#1–O#2": -0.44, "C#1–O#3": 0.43, "C#1–Si#4": 0.48}, "isotopes_in_r²SCAN": [{"change": "¹³C in place of ¹²C at C#1", "wavenumber_cm⁻¹": 960, "shift_cm⁻¹": -4.2}], "by_method_cm⁻¹": {"r²SCAN": 965, "HSE06": 985, "PBEsol": 942, "RPBE": 929}, "methods'_range_as_%_of_their_mean": 5.9}], "light_atoms_in_r²SCAN": [{"atom": "C#1", "neighbours_Å": {"O#2": 1.429, "O#3": 1.443, "Si#4": 1.839}, "principal_axes": [{"axis": "0.43 -0.68 0.59", "force_constant_eV/Å²": 40.9, "own_wavenumber_cm⁻¹": 962, "quartiles_cm⁻¹": [960, 1010, 1110]}, {"axis": "-0.40 0.45 0.80", "force_constant_eV/Å²": 25.2, "own_wavenumber_cm⁻¹": 755, "quartiles_cm⁻¹": [520, 820, 840]}, {"axis": "0.81 0.58 0.08", "force_constant_eV/Å²": 4.05, "own_wavenumber_cm⁻¹": 303, "quartiles_cm⁻¹": [250, 300, 340]}]}], "bonds_by_method_Å": {"mean from C#1 to O#2 and O#3": {"r²SCAN": 1.436, "HSE06": 1.423, "PBEsol": 1.424, "RPBE": 1.449}}, "host_crystal": {"primitive_cell_Å": ["4.9192 0.0000 0.0000", "-2.4596 4.2602 0.0000", "0.0000 0.0000 5.4160"], "supercell_matrices": {"72 sites": [[-1, -2, -1], [1, 2, -1], [2, 0, -1]]}}, "run_times": ["r²SCAN relaxation, force constants and local modes, in VASP, in the small cell (71 atoms): 3,154 s on 16 vCPUs (AMD EPYC).", "HSE06 relaxation and displacements, in VASP, in the small cell (71 atoms): 4,110 s on 16 vCPUs (AMD EPYC).", "PBEsol relaxation and displacements, in VASP, in the small cell (71 atoms): 487 s on 16 vCPUs (Intel Xeon).", "RPBE relaxation and displacements, in VASP, in the small cell (71 atoms): 505 s on 16 vCPUs (AMD EPYC).", "r²SCAN single point at another spin, in VASP, in the small cell (71 atoms): 128 s on 16 vCPUs (Intel Xeon)."]}